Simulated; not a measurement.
{"formula": "Lu2Sc3S6", "space_group": "C2/m", "property": "Bader charges", "method": {"name": "r²SCAN, with Bader's analysis of the density", "program": "our DFT code", "known_error": "In our tests on over 100 crystals, our DFT code's and VASP's mean charges of an element differed by 0.01 e in the median, and by about 0.3 e at most, in perchlorates, where our DFT code's match a calculation with all the electrons."}, "notes": ["A Bader charge is not an oxidation state: in a salt it's usually smaller, and in an alloy it also counts how the atoms share the space.", "Our own script averages the atoms' charges, and gives any maximum of the density on a bond between two like atoms of a non-metal or metalloid to those atoms.", "Electrons between the atoms, as in an electride, count as an atom's unless the density has a maximum there."], "structure": {"cell": {"a": 6.433, "b": 11.117, "c": 6.487, "beta": 109.3}, "sites": [["Lu", "4g", 0, 0.1661, 0], ["Sc", "2c", 0, 0, 0.5], ["Sc", "4h", 0, 0.3372, 0.5], ["S", "4i", 0.2531, 0, 0.2534], ["S", "8j", 0.2472, 0.1668, 0.7421]], "relaxed_in": "r²SCAN", "starting_structure": "a guess, made by putting other elements into another crystal's structure, and relaxing or resizing it with learned potentials"}, "values": {"mean_charges_e": {"Lu": 1.85, "Sc": 1.71, "S": -1.47}, "mean_basin_volumes_Å3": {"Lu": 13.7, "Sc": 10.6, "S": 26.6}}, "ground_state": {"method": "r²SCAN", "program": "our DFT code", "energy_above_hull_meV_per_atom": 0, "magnetic_order": "none"}, "run_times": {"this_property": ["Our DFT code, r²SCAN single point with Bader charges (11 atoms, 8×8×8 k-mesh): 29 s on 16 vCPUs (Intel Xeon)."]}}